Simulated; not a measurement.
{"formula": "AgBi2O4", "space_group": "P4/ncc", "property": "phonon spectrum", "method": {"name": "harmonic phonons by finite displacements in r²SCAN", "program": "The DFT code for the forces and phonopy 4.13 for the interpolation, with our own scripts for the force constants and sums", "known_error": "In our tests of r²SCAN on magnetic insulators, mostly with a U, the highest optical frequency at Γ, without any longitudinal shift, was typically 1% from the measured one and at worst 35% (17 crystals), and the entropy, which lacks the spins' part, up to 22% too low (4)."}, "notes": ["The force constants are from frozen waves at 6 distinct wavevectors, on a superlattice that is at least 11 Å across.", "The LO–TO splitting is from Born charges and ε∞ found by perturbation theory with PBEsol+U, on the crystal as relaxed in PBEsol+U, with a U of 5 eV on Ag, so the longitudinal modes and the highest frequency are less sure than the rest.", "The sums over the modes are given whether or not the crystal survives to each temperature, and leave out anharmonicity, thermal expansion and the spins' part.", "An instability between the calculated wavevectors could be missed, as could a weak one to a uniform strain.", "The Debye temperature is that of a Debye spectrum with the same mean frequency, and can lie far from the usual one, which rests on the sound waves.", "The dispersion's lines are in the reciprocal axes of the conventional cell, and run from Γ up to the wave that doubles the primitive cell. A point with * is interpolated, which is least sure for the lowest branches, and can make a real mode imaginary. At ζ = 0 the longitudinal modes have their shift for that direction.", "The vibrations are calculated without spin–orbit coupling, which can shift them with such heavy atoms.", "The remaining notes are on the crystal's structure and ground state.", "r²SCAN can choose the wrong magnetic order, or give one to a crystal that really has none."], "caution": "The crystal's structure or ground state is in some doubt; see the notes after the results.", "values": {"has_imaginary_modes": false, "highest_frequency_cm-1": 569, "optical_frequencies_at_gamma_cm-1": [32, 32, 39, 52, 60, 60, 63, 63, 69, 69, 74, 78, 80, 89, 98, 98, 101, 118, 118, 120, 123, 124, 124, 132, 135, 140, 140, 142, 151, 157, 157, 165, 165, 169, 195, 195, 201, 241, 243, 263, 266, 266, 266, 293, 293, 294, 299, 301, 301, 318, 351, 353, 367, 367, 373, 373, 373, 387, 405, 411, 426, 436, 436, 436, 436, 445, 450, 460, 461, 461, 492, 492, 494, 500, 523, 523, 537, 542, 556, 556, 563], "frequencies_at_zone_boundary_cm-1": {"M": [20, 20, 27, 27, 36, 36, 41, 41, 47, 47, 67, 67, 69, 69, 78, 78, 95, 95, 99, 99, 111, 111, 118, 118, 136, 136, 138, 138, 141, 141, 144, 144, 149, 149, 160, 160, 198, 198, 200, 200, 249, 249, 253, 253, 273, 273, 284, 284, 311, 311, 319, 319, 332, 332, 358, 358, 365, 365, 377, 377, 410, 410, 417, 417, 440, 440, 441, 441, 461, 461, 472, 472, 483, 483, 486, 486, 520, 520, 528, 528, 530, 530, 569, 569], "X": [22, 22, 35, 35, 43, 43, 44, 44, 59, 59, 68, 68, 71, 71, 75, 75, 80, 80, 112, 112, 113, 113, 117, 117, 122, 122, 140, 140, 147, 147, 148, 148, 150, 150, 155, 155, 190, 190, 206, 206, 255, 255, 258, 258, 273, 273, 275, 275, 306, 306, 313, 313, 335, 335, 354, 354, 363, 363, 374, 374, 413, 413, 419, 419, 427, 427, 448, 448, 451, 451, 476, 476, 482, 482, 494, 494, 510, 510, 538, 538, 545, 545, 560, 560], "Z": [40, 40, 40, 40, 50, 50, 58, 58, 58, 58, 59, 59, 84, 84, 85, 85, 107, 107, 107, 107, 113, 113, 117, 117, 129, 129, 130, 130, 142, 142, 142, 142, 156, 156, 156, 156, 219, 219, 241, 241, 260, 260, 260, 260, 264, 264, 269, 269, 269, 269, 282, 282, 348, 348, 375, 375, 385, 385, 385, 385, 401, 401, 438, 438, 446, 446, 446, 446, 451, 451, 467, 467, 467, 467, 499, 499, 519, 519, 541, 541, 541, 541, 542, 542], "A": [44, 44, 44, 44, 48, 48, 48, 48, 53, 53, 53, 53, 84, 84, 84, 84, 110, 110, 110, 110, 115, 115, 115, 115, 128, 128, 128, 128, 140, 140, 140, 140, 157, 157, 157, 157, 230, 230, 230, 230, 260, 260, 260, 260, 268, 268, 268, 268, 277, 277, 277, 277, 348, 348, 348, 348, 399, 399, 399, 399, 422, 422, 422, 422, 446, 446, 446, 446, 463, 463, 463, 463, 482, 482, 482, 482, 521, 521, 521, 521, 546, 546, 546, 546], "R": [45, 45, 45, 45, 51, 51, 51, 51, 65, 65, 65, 65, 70, 70, 70, 70, 114, 114, 114, 114, 120, 120, 120, 120, 121, 121, 121, 121, 147, 147, 147, 147, 149, 149, 149, 149, 245, 245, 245, 245, 249, 249, 249, 249, 262, 262, 262, 262, 278, 278, 278, 278, 364, 364, 364, 364, 377, 377, 377, 377, 427, 427, 427, 427, 446, 446, 446, 446, 457, 457, 457, 457, 485, 485, 485, 485, 530, 530, 530, 530, 541, 541, 541, 541]}, "dispersion_cm-1": {"(ζ, 0, 0)": {"ζ = 0": [0, 0, 0, 32, 34, 39, 52, 60, 60, 63, 63, 69, 69, 74, 78, 80, 89, 98, 98, 101, 118, 118, 120, 123, 124, 126, 132, 135, 140, 140, 142, 151, 157, 157, 165, 165, 169, 195, 201, 212, 241, 243, 263, 266, 266, 266, 293, 293, 294, 299, 301, 309, 318, 351, 353, 367, 369, 373, 373, 373, 387, 405, 411, 426, 436, 436, 436, 445, 450, 459, 460, 461, 492, 492, 494, 494, 500, 523, 531, 537, 542, 556, 556, 563], "ζ = 1/4*": [11, 21, 23, 30, 36, 37, 49, 56, 58, 64, 65, 66, 69, 75, 77, 80, 80, 89, 104, 105, 117, 119, 119, 120, 121, 124, 138, 138, 141, 143, 145, 150, 151, 154, 159, 162, 180, 194, 202, 210, 246, 253, 261, 261, 263, 269, 283, 288, 303, 303, 310, 312, 316, 352, 356, 358, 363, 367, 374, 374, 402, 408, 415, 419, 433, 436, 440, 445, 450, 457, 466, 467, 488, 491, 493, 495, 502, 519, 530, 539, 549, 550, 552, 564], "ζ = 1/2": [22, 22, 35, 35, 43, 43, 44, 44, 59, 59, 68, 68, 71, 71, 75, 75, 80, 80, 112, 112, 113, 113, 117, 117, 122, 122, 140, 140, 147, 147, 148, 148, 150, 150, 155, 155, 190, 190, 206, 206, 255, 255, 258, 258, 273, 273, 275, 275, 306, 306, 313, 313, 335, 335, 354, 354, 363, 363, 374, 374, 413, 413, 419, 419, 427, 427, 448, 448, 451, 451, 476, 476, 482, 482, 494, 494, 510, 510, 538, 538, 545, 545, 560, 560]}, "(ζ, ζ, 0)": {"ζ = 0": [0, 0, 0, 32, 34, 39, 52, 60, 60, 63, 63, 69, 69, 74, 78, 80, 89, 98, 98, 101, 118, 118, 120, 123, 124, 126, 132, 135, 140, 140, 142, 151, 157, 157, 165, 165, 169, 195, 201, 212, 241, 243, 263, 266, 266, 266, 293, 293, 294, 299, 301, 309, 318, 351, 353, 367, 369, 373, 373, 373, 387, 405, 411, 426, 436, 436, 436, 445, 450, 459, 460, 461, 492, 492, 494, 494, 500, 523, 531, 537, 542, 556, 556, 563], "ζ = 1/4*": [10, 15, 30, 35, 37, 38, 46, 52, 54, 57, 65, 69, 70, 73, 74, 77, 80, 95, 103, 106, 111, 117, 117, 119, 124, 133, 134, 139, 141, 142, 147, 149, 149, 153, 154, 163, 185, 198, 203, 206, 249, 253, 254, 263, 268, 274, 274, 289, 303, 308, 314, 316, 318, 352, 353, 358, 361, 368, 374, 375, 405, 412, 416, 423, 431, 437, 438, 443, 452, 460, 469, 469, 483, 488, 490, 494, 505, 521, 528, 535, 543, 546, 558, 567], "ζ = 1/2": [20, 20, 27, 27, 36, 36, 41, 41, 47, 47, 67, 67, 69, 69, 78, 78, 95, 95, 99, 99, 111, 111, 118, 118, 136, 136, 138, 138, 141, 141, 144, 144, 149, 149, 160, 160, 198, 198, 200, 200, 249, 249, 253, 253, 273, 273, 284, 284, 311, 311, 319, 319, 332, 332, 358, 358, 365, 365, 377, 377, 410, 410, 417, 417, 440, 440, 441, 441, 461, 461, 472, 472, 483, 483, 486, 486, 520, 520, 528, 528, 530, 530, 569, 569]}, "(0, 0, ζ)": {"ζ = 0": [0, 0, 0, 32, 32, 39, 52, 60, 60, 63, 63, 69, 69, 78, 80, 85, 89, 98, 98, 107, 118, 118, 120, 123, 124, 124, 132, 135, 140, 140, 142, 151, 157, 157, 165, 165, 169, 195, 195, 241, 243, 253, 263, 266, 266, 266, 293, 293, 294, 299, 301, 301, 318, 351, 367, 367, 373, 373, 373, 387, 405, 411, 426, 436, 436, 436, 436, 437, 445, 450, 461, 461, 475, 492, 492, 494, 500, 523, 523, 537, 542, 556, 556, 563], "ζ = 1/4*": [17, 17, 44, 47, 47, 47, 52, 56, 60, 60, 64, 64, 69, 81, 87, 88, 95, 99, 99, 106, 114, 114, 121, 121, 130, 133, 133, 134, 135, 143, 143, 144, 154, 154, 167, 167, 196, 218, 218, 234, 238, 242, 258, 262, 262, 268, 279, 279, 291, 295, 295, 298, 329, 349, 364, 364, 368, 394, 394, 397, 397, 411, 423, 427, 427, 443, 446, 446, 447, 452, 459, 459, 484, 484, 484, 498, 506, 531, 531, 535, 536, 550, 550, 556], "ζ = 1/2": [40, 40, 40, 40, 50, 50, 58, 58, 58, 58, 59, 59, 84, 84, 85, 85, 107, 107, 107, 107, 113, 113, 117, 117, 129, 129, 130, 130, 142, 142, 142, 142, 156, 156, 156, 156, 219, 219, 241, 241, 260, 260, 260, 260, 264, 264, 269, 269, 269, 269, 282, 282, 348, 348, 375, 375, 385, 385, 385, 385, 401, 401, 438, 438, 446, 446, 446, 446, 451, 451, 467, 467, 467, 467, 499, 499, 519, 519, 541, 541, 541, 541, 542, 542]}}, "density_of_states": {"bin_width_cm-1": 40, "percent_of_modes": [4, 14, 10, 15, 2, 4, 10, 5, 4, 6, 7, 8, 5, 8, 1]}, "mean_frequency_cm-1": 263, "mean_frequency_by_element_cm-1": {"Ag": 159, "Bi": 102, "O": 369}, "debye_temperature_of_the_mean_frequency_K": 504, "widest_gap_cm-1": 0, "zero_point_energy_meV_per_atom": 48.8, "vibrational_free_energy_meV_per_atom": {"50 K": 48, "100 K": 44, "200 K": 28, "298 K": 4, "600 K": -112, "1000 K": -322}, "vibrational_entropy_J_per_K_mol_atoms": {"50 K": 4.1, "100 K": 10.1, "200 K": 20.3, "298 K": 28.2, "600 K": 44.1, "1000 K": 56.5}, "isochoric_heat_capacity_J_per_K_mol_atoms": {"50 K": 6.2, "100 K": 11.4, "200 K": 18.0, "298 K": 21.1, "600 K": 23.8, "1000 K": 24.5}, "isochoric_specific_heat_at_298_K_J_per_g_K": 0.251, "mean_on_site_force_constant_N_per_m": {"Ag": 225, "Bi": 213, "O": 143}, "rms_displacement_along_one_axis_at_298_K_Å": {"Ag": 0.098, "Bi": 0.108, "O": 0.117}, "rms_displacement_along_one_axis_at_0_K_Å": {"Ag": 0.037, "Bi": 0.034, "O": 0.061}, "rms_displacement_by_axis_at_298_K_Å": {"Ag": {"c": 0.095, "perpendicular to c": 0.1}, "Bi": {"c": 0.103, "perpendicular to c": 0.11}, "O": {"c": 0.116, "perpendicular to c": 0.118}}}, "structure": {"origin_choice": 2, "cell": {"a": 8.996, "c": 5.842}, "sites": [["Ag", "4c", 0.25, 0.25, 0.0754], ["Bi", "8f", 0.0757, 0.9243, 0.25], ["O", "16g", 0.0431, 0.1352, 0.0906]], "relaxed_in": "r²SCAN", "starting_structure": "a guess, made by putting other elements into another crystal's structure, and relaxing or resizing it with learned potentials"}, "ground_state": {"method": "r²SCAN", "program": "dft", "energy_above_hull_meV_per_atom": 20, "magnetic_order": "antiferromagnetic"}, "notes_on_the_results": {"notes": ["The optical frequencies at Γ are without the shift of the longitudinal modes, which takes none above the highest.", "The zone's boundary is listed only where a wave doubles the cell. The softest mode there has 62% of its kinetic energy on Bi, 27% on Ag and 11% on O, and moves the atoms mostly perpendicular to c. Ag moves furthest.", "The spectrum has no gap wider than 6 cm⁻¹.", "The forces are those of its calculated antiferromagnetic order at 0 K.", "The remaining notes are on the crystal's structure and ground state.", "The ground state's band edges weren't searched for again with spin–orbit coupling, so its gap with that may be too wide.", "Without a U, the gap in r²SCAN of a compound with moments on an open d shell can be several times too narrow."]}, "run_times": {"this_property": ["r²SCAN single point, 54 runs (spin-polarised): from 71 s (28 atoms, 128 k-points) to 15 min (56 atoms, 64 k-points) on 16 vCPUs, summing to 7.1 h.", "PBEsol+U single point, 3 runs (28 atoms, spin-polarised): from 22 s (24 k-points) to 2.4 min (90 k-points) on 4 vCPUs (Intel Xeon), summing to 3.6 min.", "PBEsol+U single point (28 atoms, 128 k-points, spin-polarised): 32 s on 16 vCPUs (Intel Xeon).", "PBEsol+U search for the lowest filling of the orbitals (28 atoms, 8 k-points, spin-polarised, light settings): 43 s on 4 vCPUs (Intel Xeon).", "PBEsol+U relaxation (28 atoms, 54 k-points, spin-polarised, 8 steps): 63 s on 16 vCPUs (Intel Xeon).", "PBEsol+U single point with band energies, 3 runs (28 atoms, 90 k-points, spin-polarised): from 23 s (bands at 18 k-points) to 52 s (bands at 23 k-points) on 16 vCPUs, summing to 1.8 min.", "PBEsol+U DFPT permittivity and Born charges with their ground state (28 atoms, 90 k-points, 360-point k-mesh for the field's response in a reduced basis, spin-polarised): 11 min on 32 vCPUs (Intel Xeon).", "phonopy, phonon spectrum and thermal properties from given force constants (28 atoms): 4 s on 4 vCPUs (AMD EPYC).", "phonopy, phonon density of states from given force constants (28 atoms): 2 s on 4 vCPUs (AMD EPYC).", "phonopy, phonon dispersion from given force constants (28 atoms): 2 s on 4 vCPUs (AMD EPYC).", "Together these used 120 vCPU-hours."]}}